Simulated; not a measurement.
{"material": "Fm-3m LaS(100) on F-43m GaAs(110)", "family": "metals on semiconductors and insulators", "design": {"substrate": "GaAs", "film": "LaS", "fit": 1}, "method": "One abrupt interface between two stoichiometric slabs in vacuum, at 0 K, with the film strained to the substrate. Indices are on the axes of each space group's standard setting. Each crystal was relaxed beforehand in r²SCAN+rVV10 in VASP. The learned potential PET-MAD ranked its faces and endings, and with D3 chose the arrangement, and but for magnetic metals and some other magnets set the film's thinning and inner displacements and each slab's far face, which DFT holds as they are. r²SCAN+rVV10 in our DFT code (PAW, 480 eV, dipole correction) relaxed up to 6 Å on each side of the interface, and the same atoms of each slab alone, for up to three pairs of endings. The values are those of the pair with the highest work of separation less the cost of its two cuts, which is the potential's less what the bare slabs gain in DFT. Band edges are those of the unstrained bulk crystals in HSE06, plus any spin–orbit shift from r²SCAN in VASP, lined up by the atoms' potentials in each slab's middle, and followed to the interface along any field there.", "check_against_measurements": {"summary": "The barriers were compared with published measurements on 249 pairs, whatever face was measured and with a pair's two barriers related by its measured gap, and were 0.45 eV off for electrons and 0.53 for holes (root mean square), with the largest misses on wide gaps. Their differences between two substrates under one metal beat predicting none, though for electrons only narrowly without the gaps of over 5 eV, but those between two metals on one substrate didn't: they were 0.44 eV off against 0.38, though 70% of those measured at 0.2 eV or more had the right sign. The works were compared with those of 62 pairs, mostly from liquid drops on ceramics or glass and then raised by 28% (the median by which the solid metals' calculated surface energies exceed their liquids' measured surface tensions), and were 0.76 J/m² too high on average, most of all on nitrides, SiC and diamond, and their differences were worse than predicting none (1.04 against 0.54 J/m²). The dipole is unchecked. Where two metals' barriers were calculated to differ by 0.65 eV or more, the measured difference was typically a third of that, so a ranking of metals is the calculation's, and may not hold in real contacts. The 25 electron barriers that were calculated at 0.6 eV or less, with 1.5 eV or more for holes, were 0.5 eV too low on average. About a fifth of the library was added after this comparison: most of its magnets, ordered alloys and semimetals, every crystal of over 24 atoms, and those with Pr, Nd or a noble gas. Eleven electron barriers with those metals, seven of them Cr's, were then 0.77 eV off, or 0.43 without Cr on BN, which was 2.2 eV too low. Three more were stopped unfinished.", "properties": {"electron barrier": {"bar": "missed, with an error in a change of substrate of 0.63 eV, against a bar of 0.40 and 1.31 for predicting no change", "least_change_taken_as_resolved": "0.65 eV"}, "hole barrier": {"bar": "missed, with an error in a change of substrate of 0.80 eV, against a bar of 0.40 and 1.71 for predicting no change", "least_change_taken_as_resolved": "0.8 eV"}}, "failed": {"a barrier's change between two metals on one substrate": "an error of 0.44 eV, against a bar of 0.40 and 0.38 for predicting no change", "work of separation": "an error in a change of 1.04 J/m², against a bar of 0.45 and 0.54 for predicting no change"}}, "warnings": ["Nothing tests how far the two crystals would react in time, or whether this interface could be grown. Other faces, endings or oxygen contents can give very different values."], "caution": "Some of these results are doubtful; see the notes after them.", "substrate": {"formula": "GaAs", "space_group": "F-43m", "lattice_lengths_A": [5.65, 5.65, 5.65], "face": "(110)", "cells_in_the_ending": 1, "outer_planes_before_relaxing": "GaAs, GaAs at 2.0 Å", "on_the_relaxed_bare_face": "each element's outermost atom lies at a depth of 0.0 Å for As and 0.7 Å for Ga", "hse06_gap_eV": 1.31, "r2scan_rvv10_gap_without_spin_orbit_coupling_eV": 1.02, "spin_orbit_coupling_included": true, "bare_ionisation_energy_eV": 5.17, "bare_electron_affinity_eV": 3.86}, "film": {"formula": "LaS", "space_group": "Fm-3m", "lattice_lengths_A": [5.866, 5.866, 5.866], "face": "(100)", "cells_in_the_ending": 1, "outer_planes_before_relaxing": "LaS, LaS at 2.9 Å", "on_the_relaxed_bare_face": "each element's outermost atom lies at a depth of 0.0 Å for S and 0.3 Å for La", "note": "The lattice lengths are the unstrained crystal's, and the bare levels the strained film's.", "bare_work_function_eV": 2.02}, "fit": "4 cells of LaS(100) on 3 of GaAs(110), with [001] along [001], in 67.7 Å² and 104 atoms; the film is strained by +2.2% and −3.7% in the plane and +0.5% along its normal", "values": {"electron_barrier_eV": 0.77, "hole_barrier_eV": 0.54, "work_of_separation_J_per_m2": 1.17, "shortest_distance_across_A": 2.87, "interface_dipole_eV": -2.61}, "standard_errors": {}, "definitions": {"electron_barrier_eV": "The substrate's conduction edge less the Fermi level.", "hole_barrier_eV": "The Fermi level less the substrate's valence edge.", "work_of_separation_J_per_m2": "The energy to part the interface into two relaxed slabs, with the film still strained.", "shortest_distance_across_A": "The shortest distance between an atom of the substrate and one of the film.", "interface_dipole_eV": "How far joining raises the film's levels against the substrate's, from where a common vacuum level puts them."}, "search": ["the learned potential PET-MAD, with D3's dispersion, relaxed 32 placings, and has a work of separation of 1.10 J/m² for this one", "GaAs ends, before relaxing and in one cell of its face, in GaAs, GaAs at 2.0 Å", "LaS ends, before relaxing and in one cell of its face, in LaS, LaS at 2.9 Å"], "other_endings": [], "bonding": "shortest distance across 2.87 Å (La–As, the film's atom first); contacts within 1.17 times their covalent radii and 0.7 Å of both atoms' shortest: La–As 7.4 per nm² at 2.87–3.33 Å, La–Ga 7.4 per nm² at 3.20–3.32 Å", "structure": {"cell_A": [[0.0, 5.65, 0.0], [-11.985, 0.0, 0.0], [0.0, 0.0, 48.0]], "symbols": "Ga As Ga As Ga As Ga As Ga As Ga As Ga As Ga As Ga As Ga As Ga As Ga As Ga As Ga As Ga As Ga As Ga As Ga As Ga As Ga As Ga As Ga As Ga As Ga As Ga As Ga As Ga As Ga As Ga As Ga As Ga As Ga As Ga As Ga As Ga As Ga As La S La S La S La S La S La S La S La S La S La S La S La S La S La S La S La S", "substrate_atoms": 72, "positions_from_the_learned_potential_A": [[-6.0, 2.42, 7.56], [-8.0, 1.23, 6.89], [-7.99, 0.01, 9.04], [-6.0, 4.25, 9.14], [-5.99, 2.81, 11.14], [-7.99, 1.39, 11.11], [-7.99, 0.0, 13.12], [-5.99, 4.24, 13.12], [-5.99, 2.82, 15.12], [-7.99, 1.41, 15.12], [-7.99, 0.0, 17.11], [-5.99, 4.24, 17.11], [-5.99, 2.82, 19.11], [-7.99, 1.41, 19.11], [-7.99, 0.0, 21.11], [-5.99, 4.24, 21.11], [-5.99, 2.82, 23.11], [-7.99, 1.41, 23.11], [-7.99, 5.65, 25.1], [-5.99, 4.24, 25.09], [-5.99, 2.8, 27.06], [-7.98, 1.38, 27.12], [-7.88, 0.18, 29.27], [-5.99, 4.08, 29.12], [-2.0, 2.42, 7.56], [-4.0, 1.23, 6.89], [-4.0, 0.01, 9.04], [-2.0, 4.25, 9.14], [-2.0, 2.81, 11.14], [-4.0, 1.39, 11.11], [-3.99, 0.0, 13.12], [-2.0, 4.24, 13.12], [-2.0, 2.82, 15.12], [-3.99, 1.41, 15.12], [-3.99, 0.0, 17.11], [-2.0, 4.24, 17.11], [-2.0, 2.82, 19.11], [-3.99, 1.41, 19.11], [-3.99, 0.0, 21.11], [-2.0, 4.24, 21.11], [-2.0, 2.82, 23.11], [-3.99, 1.41, 23.11], [-3.99, 5.65, 25.1], [-1.99, 4.22, 25.12], [-2.05, 2.82, 27.14], [-4.01, 1.38, 27.12], [-4.11, 0.18, 29.27], [-2.08, 4.17, 29.25], [-9.99, 2.42, 7.56], [-0.01, 1.23, 6.89], [-0.0, 0.01, 9.04], [-9.99, 4.25, 9.14], [-9.99, 2.81, 11.14], [-0.0, 1.39, 11.11], [-11.98, 0.0, 13.12], [-9.99, 4.24, 13.12], [-9.99, 2.82, 15.12], [0.0, 1.41, 15.12], [0.0, 0.0, 17.11], [-9.99, 4.24, 17.11], [-9.99, 2.82, 19.11], [-11.98, 1.41, 19.11], [-11.98, 0.0, 21.11], [-9.99, 4.24, 21.11], [-9.99, 2.82, 23.11], [0.0, 1.41, 23.11], [-11.98, 5.64, 25.08], [-9.99, 4.22, 25.12], [-9.94, 2.82, 27.14], [-0.0, 1.43, 27.07], [-0.0, 5.28, 28.64], [-9.91, 4.17, 29.25], [-6.01, 2.08, 40.85], [-6.01, 4.91, 41.11], [-6.0, 4.9, 38.05], [-6.01, 2.08, 38.04], [-6.01, 2.11, 35.16], [-6.01, 4.94, 35.03], [-6.0, 5.04, 31.81], [-6.01, 2.18, 32.34], [-0.02, 2.08, 40.85], [-0.02, 4.91, 41.11], [-0.01, 4.9, 38.05], [-0.02, 2.08, 38.04], [-0.01, 2.04, 35.11], [-0.02, 4.87, 34.97], [-0.01, 4.73, 31.82], [-0.01, 1.92, 32.13], [-9.0, 4.91, 40.85], [-9.0, 2.08, 41.11], [-9.0, 2.08, 38.05], [-9.0, 4.91, 38.04], [-9.01, 4.91, 35.17], [-9.01, 2.09, 34.97], [-8.95, 2.11, 31.62], [-9.01, 4.93, 32.36], [-3.01, 4.91, 40.85], [-3.01, 2.08, 41.11], [-3.01, 2.08, 38.05], [-3.01, 4.91, 38.04], [-3.0, 4.91, 35.17], [-3.01, 2.08, 34.97], [-3.06, 2.11, 31.62], [-2.99, 4.93, 32.36]], "relaxed_positions_A": [[-6.0, 2.42, 7.56], [-8.0, 1.23, 6.89], [-7.99, 0.01, 9.04], [-6.0, 4.25, 9.14], [-5.99, 2.81, 11.14], [-7.99, 1.39, 11.11], [-7.99, 0.0, 13.12], [-5.99, 4.24, 13.12], [-5.99, 2.82, 15.12], [-7.99, 1.41, 15.12], [-7.99, 0.0, 17.11], [-5.99, 4.24, 17.11], [-5.99, 2.82, 19.11], [-7.99, 1.41, 19.11], [-7.99, 0.0, 21.11], [-5.99, 4.24, 21.11], [-5.99, 2.82, 23.11], [-7.99, 1.41, 23.11], [-8.0, 5.66, 25.11], [-5.99, 4.25, 25.1], [-6.0, 2.83, 27.09], [-7.97, 1.38, 27.14], [-7.89, 0.18, 29.31], [-6.0, 4.1, 29.14], [-2.0, 2.42, 7.56], [-4.0, 1.23, 6.89], [-4.0, 0.01, 9.04], [-2.0, 4.25, 9.14], [-2.0, 2.81, 11.14], [-4.0, 1.39, 11.11], [-3.99, 0.0, 13.12], [-2.0, 4.24, 13.12], [-2.0, 2.82, 15.12], [-3.99, 1.41, 15.12], [-3.99, 0.0, 17.11], [-2.0, 4.24, 17.11], [-2.0, 2.82, 19.11], [-3.99, 1.41, 19.11], [-3.99, 0.0, 21.11], [-2.0, 4.24, 21.11], [-2.0, 2.82, 23.11], [-3.99, 1.41, 23.11], [-3.99, 5.66, 25.11], [-2.0, 4.22, 25.12], [-2.06, 2.82, 27.15], [-4.02, 1.38, 27.14], [-4.11, 0.18, 29.31], [-2.05, 4.17, 29.27], [-9.99, 2.42, 7.56], [-0.01, 1.23, 6.89], [-0.0, 0.01, 9.04], [-9.99, 4.25, 9.14], [-9.99, 2.81, 11.14], [-0.0, 1.39, 11.11], [-11.98, 0.0, 13.12], [-9.99, 4.24, 13.12], [-9.99, 2.82, 15.12], [0.0, 1.41, 15.12], [0.0, 0.0, 17.11], [-9.99, 4.24, 17.11], [-9.99, 2.82, 19.11], [-11.98, 1.41, 19.11], [-11.98, 0.0, 21.11], [-9.99, 4.24, 21.11], [-9.99, 2.82, 23.11], [0.0, 1.41, 23.11], [-11.99, 5.63, 25.06], [-9.98, 4.22, 25.12], [-9.93, 2.82, 27.15], [-0.0, 1.44, 27.06], [-0.0, 5.22, 28.54], [-9.94, 4.17, 29.27], [-6.01, 2.06, 40.84], [-6.01, 4.89, 41.1], [-6.0, 4.89, 38.03], [-6.01, 2.06, 38.03], [-6.0, 2.1, 35.17], [-6.0, 4.92, 35.0], [-6.0, 5.03, 31.85], [-6.0, 2.18, 32.33], [-0.02, 2.06, 40.84], [-0.02, 4.89, 41.1], [-0.01, 4.89, 38.03], [-0.02, 2.06, 38.03], [-0.01, 2.02, 35.13], [-0.01, 4.85, 34.93], [-0.01, 4.73, 31.82], [-0.01, 1.92, 32.16], [-9.0, 4.89, 40.84], [-9.0, 2.06, 41.1], [-9.0, 2.06, 38.03], [-9.0, 4.89, 38.03], [-9.0, 4.89, 35.18], [-9.01, 2.07, 34.94], [-8.95, 2.09, 31.65], [-9.01, 4.91, 32.37], [-3.01, 4.89, 40.84], [-3.01, 2.06, 41.1], [-3.01, 2.06, 38.03], [-3.01, 4.89, 38.03], [-3.01, 4.89, 35.18], [-3.0, 2.07, 34.94], [-3.06, 2.09, 31.65], [-3.0, 4.91, 32.37]], "largest_force_eV_per_A": 0.039}, "notes_on_the_results": {"known_limit": "Against measurements of liquid metals on crystals with a gap, this method's works of separation did worse than predicting no change. They are those of ideal, clean faces, and can be many times the measured ones, above all on diamond, SiC and nitrides. Our DFT code often warns that a k-mesh, which is shifted off Γ, lacks the crystal's symmetry. For 107 bulk crystals with that warning, the HSE06 gaps were within 0.1 eV of VASP's. Its effect on the slabs is untested. "}, "run_times": ["structure search with the learned potential PET-MAD and D3 (104 atoms): 159 s on 16 vCPUs (AMD EPYC).", "r²SCAN+rVV10 potentials and edges of a bulk crystal in our DFT code (2 atoms): 9 s on 16 vCPUs (Intel Xeon).", "HSE06 band edges of a bulk crystal in our DFT code (2 atoms): 11 s on 16 vCPUs (Intel Xeon).", "r²SCAN+rVV10 relaxation of a slab in our DFT code, 3 runs (32 to 104 atoms): 54 to 283 s each on 16 vCPUs (Intel Xeon).", "r²SCAN+rVV10 single point of a slab in our DFT code, 3 runs (32 to 104 atoms): 32 to 212 s each on 16 vCPUs (AMD EPYC)."]}